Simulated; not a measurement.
{"property": "how strain changes a point defect's energies", "host": "β-Ga2O3", "formula": "Ga2O3", "defect": "C on a site of O paired with Li on a site of Ga", "symbol": "C_O–Li_Ga", "method": "Plane-wave PAW DFT, in a supercell of 170 sites with one k-point away from Γ, Gaussian smearing of 0.01 eV and no symmetry, at 0 K and without vibrations, dispersion or spin–orbit coupling. Each charge starts from its own lowest site, structure and spin, which a search of many sites, rebonded shapes and random moves had found in r²SCAN and HSE06, without strain and with an older build. HSE06 relaxed the atoms to 0.005 eV/Å without strain, and to 0.01 at each strain of the series. DD-r²SCAN and r²SCAN each moved the atoms again, without strain. Each method has its own lattice and elastic constants, and its cutoff's middle is 510 eV in HSE06, 570 eV in DD-r²SCAN and 570 eV in r²SCAN. DD-r²SCAN is a dielectric-dependent global hybrid on r²SCAN, whose 26.5% of exact exchange is the inverse of r²SCAN's optical permittivity. G₀W₀ gives only the slope of the host's gap, on r²SCAN's orbitals and lattice and among 4×2×2 k-points, and warned that its gap or screening isn't converged. Each relaxed cell was searched for lower electronic states. A strained one starts from the unstrained structure and magnetic order, so another form may come lower under strain. Dipoles come from the stress less the perfect supercell's, averaged over the defect's own symmetry. Charged formation energies have Kumagai and Oba's correction, with r²SCAN's static permittivity and its slope in the strain. Their dipoles take the band edge's own slope, in place of the program's estimated offset.", "known_error": "Against measurements, and as a share of their mean size, HSE06 missed the volumes of 12 dopants in Si, Ge, GaAs and diamond by 20% on average, the pressure shifts of 16 levels in Si, Ge, GaAs and InP by 19%, and the traceless dipoles of 6 defects in Si and diamond by 26%, with every clear sign right. Most of those levels' shifts are largely the band's own. No other host was checked, and so no oxide or nitride.", "definitions": "Strain and stress are positive in tension. The conventional cell's a lies along x and its b in the plane of x and y, and tensors are listed as xx, yy, zz, yz, xz and xy. The elastic dipole is minus the formation energy's slope in the strain, with the atoms' chemical potentials fixed. The relaxation volume is that energy's slope in the pressure, where 1 Å³ is 6.24 meV/GPa. It's the crystal's change of volume at a fixed number of sites. An atom's listed neighbours are only its nearest, and may leave out bonds that are over about a tenth longer. A charged defect's values depend on where its electrons go, and have the Fermi level tied to the valence band's top unless they name the conduction band. Where a strain splits either edge, dipoles and slopes take its mean, while the series takes the highest valence state and the lowest conduction one. Under biaxial strain the crystal is a film on the named plane with a free face, and under uniaxial stress a bar along the named direction with free sides, both by linear elasticity. The values hold only for the printed form and its copies under the host's symmetry. Any form on an unlike site or along an unlike bond wasn't strained, though it can lie close in energy and have slopes of the other sign.", "notes": ["By the search it can also take the charge -2, -1 and +4, at which it wasn't strained."], "host_crystal": {"space_group": "C2/m", "a_b_c_Å": {"HSE06": [12.279, 3.042, 5.808], "DD-r²SCAN": [12.163, 3.017, 5.77], "r²SCAN": [12.256, 3.04, 5.809]}, "β_in_HSE06_degrees": 103.8, "volume_per_atom_Å3": {"HSE06": 10.53, "DD-r²SCAN": 10.28, "r²SCAN": 10.51}, "bulk_modulus_GPa": {"HSE06": 181, "DD-r²SCAN": 197, "r²SCAN": 181}, "elastic_constants_in_HSE06_GPa": {"C11": 246, "C12": 127, "C13": 135, "C15": -19, "C22": 357, "C23": 81, "C25": 14, "C33": 358, "C35": 8, "C44": 52, "C46": 18, "C55": 76, "C66": 99}, "band_gap_eV": {"HSE06": 4.19, "DD-r²SCAN": 5.74, "r²SCAN": 3.02}, "gap_under_pressure_meV_per_GPa": {"HSE06": 46.3, "DD-r²SCAN": 44.7, "r²SCAN": 45.0, "G₀W₀": 53.8}, "dipole_to_add_per_unit_charge_for_the_conduction_band_in_HSE06_eV": [8.4, 7.8, 9.0, 0.0, -0.6, 0.0]}, "states": [{"charge": 2, "net_spin_μB": 0, "structure_in_HSE06": {"point_group_within_0.1_Å": "1", "in_words": "One Li has 3 O at 1.80 to 1.90 Å, and lies 0.79 Å from a site of Ga, which in the perfect crystal has 6 neighbours at a mean 2.00 Å. One C lies between the sites, with 2 O at 1.27 to 1.29 Å and 1 Ga at 2.12 Å. One O lies between the sites, with 1 C at 1.29 Å and 1 Ga at 2.02 Å. A site of O, which in the perfect crystal has 3 neighbours at a mean 1.91 Å, is empty, with 1 Ga at 1.83 Å, 1 Ga at 2.27 Å and 1 Li at 2.48 Å from its middle. A site of O, which in the perfect crystal has 4 neighbours at a mean 2.01 Å, is empty, with 3 Ga at 2.20 to 2.32 Å and 1 Li at 2.37 Å from its middle. The host's other largest moves are O by 0.62 Å, Ga by 0.35 Å, Ga by 0.34 Å and Ga by 0.34 Å.", "nearest_atoms_Å": ["Li -1.30 0.41 0.96", "C -0.01 0.28 -1.09", "O 0.71 -0.03 -0.07", "O -0.30 1.51 -1.22", "O -2.74 0.41 -0.12", "Ga -0.85 -0.93 -2.62", "O -0.96 2.06 1.80", "O -0.97 -1.24 1.83", "Ga 2.62 0.38 -0.54", "Ga -0.91 -2.79 0.62", "Ga 0.83 2.11 2.56", "Ga 0.83 -1.27 2.57", "Ga -1.05 1.95 -2.93"]}, "Bader_charges_and_volumes_in_HSE06": "Li +0.89 e and 2.8 Å³; C +1.32 e and 6.9 Å³; O -1.33 e and 13.8 Å³; the perfect host's Ga +2.01 e and 7.7 Å³; the perfect host's O -1.34 e and 12.4 Å³", "elastic_dipole_eV": {"HSE06": [5.0, 12.2, 22.0, -3.2, -1.9, -1.5], "DD-r²SCAN": [5.3, 12.8, 21.2, -3.6, -1.5, -1.5], "r²SCAN": [4.2, 11.2, 20.0, -3.4, -1.6, -1.4]}, "relaxation_volume_Å3": {"HSE06": 10.3, "DD-r²SCAN": 9.5, "r²SCAN": 9.2}, "relaxation_volume_with_the_Fermi_level_at_the_conduction_band_Å3": {"HSE06": 25.2, "DD-r²SCAN": 23.8, "r²SCAN": 23.6}, "slopes_of_the_formation_energy": {"meV_per_%_of_biaxial_strain": {"(0 0 1)": {"HSE06": -36, "DD-r²SCAN": -46, "r²SCAN": -26}}, "meV_per_%_of_strain_under_uniaxial_stress": {"[1 0 0]": {"HSE06": 62, "DD-r²SCAN": 57, "r²SCAN": 61}}}}], "agreement_of_the_methods": "Each of the defect's volumes and slopes has 3 methods. Of the 4 that aren't close to zero, they agree on every sign, and their range is a median 9% of the largest size.", "series_in_HSE06": {"hydrostatic_pressure": {"volume_change_%": [-1.5, 0.0, 1.5], "pressure_GPa": [2.8, 0.0, -2.63], "band_gap_eV": [4.316, 4.19, 4.065], "charge_+2": {"change_in_formation_energy_meV": [169, 0, -186], "the_same_at_the_conduction_band_meV": [421, 0, -436], "mean_distance_from_Li_to_its_3_nearest_O_Å": [1.843, 1.859, 1.875], "mean_distance_from_C_to_its_2_nearest_O_Å": [1.281, 1.28, 1.279]}}, "biaxial_strain_on_(0 0 1)": {"strain_%": [-2.0, -1.0, 0.0, 1.0, 2.0], "stress_GPa": [-7.17, -3.62, 0.0, 3.62, 7.17], "volume_change_per_unit_strain": 1.39, "band_gap_eV": [4.386, 4.293, 4.19, 4.038, 3.861], "rise_of_the_valence_top_beyond_its_mean_slope_meV": [-2, -1, 0, 41, 98], "charge_+2": {"change_in_formation_energy_meV": [41, 26, 0, 35, 76], "the_same_at_the_conduction_band_meV": [433, 232, 0, -269, -582], "mean_distance_from_Li_to_its_3_nearest_O_Å": [1.823, 1.841, 1.859, 1.878, 1.899], "mean_distance_from_C_to_its_2_nearest_O_Å": [1.281, 1.28, 1.28, 1.28, 1.28]}}, "uniaxial_stress_along_[1 0 0]": {"strain_%": [-1.0, 0.0, 1.0], "stress_GPa": [-1.6, 0.0, 1.59], "volume_change_per_unit_strain": 0.39, "band_gap_eV": [4.221, 4.19, 4.157], "charge_+2": {"change_in_formation_energy_meV": [-64, 0, 67], "the_same_at_the_conduction_band_meV": [-2, 0, 1], "mean_distance_from_Li_to_its_3_nearest_O_Å": [1.856, 1.859, 1.862], "mean_distance_from_C_to_its_2_nearest_O_Å": [1.28, 1.28, 1.28]}}}, "run_times": ["HSE06 relaxation and search for lower states of the perfect supercell, in the DFT code (170 atoms): 29 s on one H200.", "HSE06 relaxation and search for lower states, in the DFT code (170 atoms): 38 s on one H100.", "HSE06 relaxations and searches for lower states under strain of the perfect supercell, in the DFT code, 2 runs (170 atoms): 53 to 57 s each on one H200.", "HSE06 relaxations and searches for lower states under strain of the perfect supercell, in the DFT code (170 atoms): 91 s on one H100.", "HSE06 relaxations and searches for lower states under strain, in the DFT code (170 atoms): 205 s on one H100.", "DD-r²SCAN relaxation and search for lower states of the perfect supercell, in the DFT code (170 atoms): 42 s on one H200.", "DD-r²SCAN relaxation and search for lower states, in the DFT code (170 atoms): 47 s on one H100.", "r²SCAN relaxation and search for lower states of the perfect supercell, in the DFT code (170 atoms): 139 s on 8 vCPUs (AMD EPYC).", "r²SCAN relaxation and search for lower states, in the DFT code (170 atoms): 665 s on 8 vCPUs (Intel Xeon)."]}